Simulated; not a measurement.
{"formula": "SrOsO4", "space_group": "Pbcm", "property": "orbital make-up of the electronic states", "method": {"name": "r²SCAN, with Löwdin's projections of the states", "program": "our DFT code", "known_error": "In our tests on 61 crystals, our DFT code and VASP agreed within 0.05 eV on a centre and 1 point on a share nine times in ten, but another choice of orbitals often changes a share by 10 to 60% of itself, and typically moves a centre by 0.1 eV, or by 0.3 for an early metal's d and 0.7 for a metal's p."}, "notes": ["Our DFT code projects the states on free atoms' orbitals, made orthogonal by Löwdin's method, and our own script averages over energy, so counts and shares are approximate.", "A shell's centre is the mean energy of the middle 80% of its filled states, over all its element's atoms, and its marks are the means around their 10% and 90% points. Its count includes its share of the bonds, so a formally empty shell has one too.", "What a shell has below the lowest energy that is counted, as in the 2s bands of N, O and F, is left out, so its count can be short.", "Energies are from the Fermi level, and states are counted down to −12 eV. A shell may have gaps between its marks, so its centre is a mean and needn't be a level. Weight in a distant band can pull a mark far out, and the centre too.", "Densities of states are of both spins, and are converged to about 5%, except beside narrow peaks and in dips. Those at the Fermi level are averaged over about 0.1 eV, so beside a steep edge they take in its tail.", "The rest of the states lies in shells that aren't named, such as most elements' outer s, or in no orbital, as between the atoms. Most metals' empty p shells aren't projected on, so their neighbours' counts and shares take in part of that weight.", "The empty d shell of Sr is projected on for the shares, and not for the counts.", "The d shell of Sr is wide enough to take in part of the neighbours' states, so its weight at the Fermi level can be too high.", "These states are calculated without spin–orbit coupling, which would split Os 5d.", "The remaining notes are on the crystal's structure and ground state.", "Without a U, r²SCAN can turn an insulating oxide or halide with moments into a metal.", "The magnetic orders were compared without spin–orbit coupling, which is strong on Os, and can change which is lowest.", "r²SCAN can give a metal moments that are too large, or that the real one lacks, and can choose the wrong order."], "caution": "The crystal's structure or ground state is in some doubt; see the notes after the results.", "values": {"filled_shells": {"Os 5d": {"electrons_per_atom": 5.1, "centre_eV": -5.47, "lower_mark_eV": -7.9, "upper_mark_eV": -0.6}, "O 2p": {"electrons_per_atom": 4.9, "centre_eV": -4.18, "lower_mark_eV": -7.2, "upper_mark_eV": -2.1}}, "states_at_the_fermi_level_per_eV_per_atom": 0.21, "mean_states_per_eV_per_atom_in_ranges_from_the_fermi_level": {"−1.5 to 0 eV": 0.2, "−0.3 to 0 eV": 0.51, "0 to 0.3 eV": 0.26, "0 to 1.5 eV": 0.45}, "shares_at_the_fermi_level_percent": {"O 2p": 48, "Os 5d": 47, "Sr 4d": 2, "the rest": 3}, "states_at_the_fermi_level_per_eV_per_atom_of_its_element": {"Sr 4d": 0.027, "Os 5d": 0.58, "O 2p": 0.15}}, "structure": {"cell": {"a": 5.446, "b": 7.441, "c": 7.393}, "sites": [["Sr", "4d", 0.4734, 0.19, 0.25], ["Os", "4a", 0, 0, 0], ["O", "4c", 0.138, 0.25, 0], ["O", "4d", 0.1093, 0.5224, 0.25], ["O", "8e", 0.3025, 0.5781, 0.5723]], "relaxed_in": "r²SCAN", "starting_structure": "a guess, made by putting other elements into another crystal's structure, and relaxing or resizing it with learned potentials"}, "ground_state": {"method": "r²SCAN", "program": "our DFT code", "energy_above_hull_meV_per_atom": 1, "magnetic_order": "antiferromagnetic"}, "notes_on_the_results": {"notes": ["Within 1.5 eV of the Fermi level the density of states, per eV and atom and averaged over about 0.1 eV, is highest (0.66) at +0.80 eV. It stays above half of that from +0.18 to +1.03 eV. Within 1.5 eV of the Fermi level it is lowest (0.056) at the lower end of that range.", "The remaining notes are on the crystal's structure and ground state.", "Learned potentials relaxed some other structures of this formula and put them higher, and DFT didn't calculate them, so one may still be lower."]}, "run_times": {"this_property": ["Our DFT code, r²SCAN single point with density of states, 2 runs (24 atoms, 175 k-points, 972-point k-mesh for the density of states, spin-polarised): 83 s to 5.6 min each on 16 vCPUs.", "Of these, the runs added for the analysis of the shells (methods run: r²SCAN) used 90 vCPU-minutes.", "Of these, the runs added for the analysis of the Fermi level (methods run: r²SCAN) used 22 vCPU-minutes.", "A calculation may also rest on runs that weren't added for it."]}}